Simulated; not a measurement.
{"formula": "YAs3O9", "space_group": "Cc", "property": "Bader charges", "method": {"name": "r²SCAN, with Bader's analysis of the density", "program": "our DFT code", "known_error": "In our tests on over 100 crystals, our DFT code's and VASP's mean charges of an element differed by 0.01 e in the median, and by about 0.3 e at most, in perchlorates, where our DFT code's match a calculation with all the electrons."}, "notes": ["A Bader charge is not an oxidation state: in a salt it's usually smaller, and in an alloy it also counts how the atoms share the space.", "Our own script averages the atoms' charges, and gives any maximum of the density on a bond between two like atoms of a non-metal or metalloid to those atoms.", "The remaining notes are on the crystal's structure and ground state.", "The gap in r²SCAN is typically 20 to 30% too narrow, by our tests."], "structure": {"cell": {"a": 14.724, "b": 6.96, "c": 10.48, "beta": 128.08}, "sites": [["Y", "4a", 0, 0.2298, 0], ["As", "4a", 0.1464, 0.4187, 0.8317], ["As", "4a", 0.2606, 0.0714, 0.7826], ["As", "4a", 0.3542, 0.3905, 0.6691], ["O", "4a", 0.0558, 0.3177, 0.8525], ["O", "4a", 0.0982, 0.4853, 0.1577], ["O", "4a", 0.1304, 0.0138, 0.6216], ["O", "4a", 0.2212, 0.4001, 0.4761], ["O", "4a", 0.2581, 0.2569, 0.8939], ["O", "4a", 0.3413, 0.1626, 0.7252], ["O", "4a", 0.3435, 0.0946, 0.4151], ["O", "4a", 0.3607, 0.4456, 0.287], ["O", "4a", 0.463, 0.3802, 0.6642]], "relaxed_in": "r²SCAN", "starting_structure": "a guess, made by putting other elements into another crystal's structure, and relaxing or resizing it with learned potentials"}, "values": {"mean_charges_e": {"Y": 2.38, "As": 2.87, "O": -1.22}, "mean_basin_volumes_Å3": {"Y": 12.9, "As": 8.1, "O": 18.3}}, "ground_state": {"method": "r²SCAN", "program": "our DFT code", "energy_above_hull_meV_per_atom": 46, "magnetic_order": "none"}, "notes_on_the_results": {"notes": ["The basins leave out 5% of the cell, where the density is under 0.001 electrons per bohr³."]}, "run_times": {"this_property": ["Our DFT code, r²SCAN single point with Bader charges (26 atoms, 96 k-points): 22 s on 16 vCPUs (AMD EPYC)."]}}